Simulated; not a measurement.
{"formula": "Ca7Ni4Si13", "space_group": "P4/m", "property": "orbital make-up of the electronic states", "method": {"name": "r²SCAN, with Löwdin's projections of the states", "program": "our DFT code", "known_error": "In our tests on 61 crystals, our DFT code and VASP agreed within 0.05 eV on a centre and 1 point on a share nine times in ten, but another choice of orbitals often changes a share by 10 to 60% of itself, and typically moves a centre by 0.1 eV, or by 0.3 for an early metal's d and 0.7 for a metal's p."}, "notes": ["Our DFT code projects the states on free atoms' orbitals, made orthogonal by Löwdin's method, and our own script averages over energy, so counts and shares are approximate.", "A shell's centre is the mean energy of the middle 80% of its filled states, over all its element's atoms, and its marks are the means around their 10% and 90% points. Its count includes its share of the bonds, so a formally empty shell has one too.", "Energies are from the Fermi level, and states are counted down to −12 eV, or −17 for Si 3p. A shell may have gaps between its marks, so its centre is a mean and needn't be a level. Weight in a distant band can pull a mark far out, and the centre too.", "Densities of states are of both spins, and are converged to about 5%, except beside narrow peaks and in dips. Those at the Fermi level are averaged over about 0.1 eV, so beside a steep edge they take in its tail.", "The rest of the states lies in shells that aren't named, such as most elements' outer s, or in no orbital, as between the atoms. Most metals' empty p shells aren't projected on, so their neighbours' counts and shares take in part of that weight.", "The empty d shell of Ca is projected on for the shares, and not for the counts.", "The d shell of Ca is wide enough to take in part of the neighbours' states, so its weight at the Fermi level can be too high."], "structure": {"cell": {"a": 9.96, "c": 4.24}, "sites": [["Ca", "1a", 0, 0, 0], ["Ca", "2f", 0, 0.5, 0.5], ["Ca", "4k", 0.3311, 0.3363, 0.5], ["Ni", "4j", 0.1128, 0.2791, 0], ["Si", "1c", 0.5, 0.5, 0], ["Si", "4j", 0.1172, 0.7164, 0], ["Si", "4j", 0.2119, 0.4967, 0], ["Si", "4k", 0.0652, 0.1889, 0.5]], "relaxed_in": "r²SCAN", "starting_structure": "a guess, made by putting other elements into another crystal's structure, and relaxing or resizing it with learned potentials"}, "values": {"filled_shells": {"Ni 3d": {"electrons_per_atom": 8.9, "centre_eV": -2.53, "lower_mark_eV": -3.8, "upper_mark_eV": -1.3}, "Si 3p": {"electrons_per_atom": 3.2, "centre_eV": -3.02, "lower_mark_eV": -7.0, "upper_mark_eV": -0.7}}, "states_at_the_fermi_level_per_eV_per_atom": 0.35, "mean_states_per_eV_per_atom_in_ranges_from_the_fermi_level": {"−1.5 to 0 eV": 0.49, "−0.3 to 0 eV": 0.42, "0 to 0.3 eV": 0.3, "0 to 1.5 eV": 0.27}, "shares_at_the_fermi_level_percent": {"Si 3p": 46, "Ca 3d": 22, "Ni 3d": 18, "the rest": 13}, "states_at_the_fermi_level_per_eV_per_atom_of_its_element": {"Ca 3d": 0.27, "Ni 3d": 0.39, "Si 3p": 0.3}}, "ground_state": {"method": "r²SCAN", "program": "our DFT code", "energy_above_hull_meV_per_atom": 109, "magnetic_order": "none"}, "notes_on_the_results": {"notes": ["Within 1.5 eV of the Fermi level the density of states, per eV and atom and averaged over about 0.1 eV, is highest (0.86) at the lower end of that range. Within 1.5 eV of the Fermi level it is lowest (0.21) at +1.30 eV."]}, "run_times": {"this_property": ["Our DFT code, r²SCAN single point with density of states, 2 runs (24 atoms, 144 k-points, 784-point k-mesh for the density of states): 34 to 67 s each on 16 vCPUs.", "Of these, the runs added for the analysis of the shells (methods run: r²SCAN) used 18 vCPU-minutes.", "Of these, the runs added for the analysis of the Fermi level (methods run: r²SCAN) used 9.1 vCPU-minutes.", "A calculation may also rest on runs that weren't added for it."]}}